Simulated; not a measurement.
{"reaction": "MoO2I2 + SiH2 → MoO2(SiH2I)I", "what": "Insertion in the gas: SiH2 inserts into the Mo–I bond.", "about": "One reaction of two uncharged molecules in the gas. The first is a precursor for atomic layer or chemical vapour deposition, a fragment of one or the product of its earlier exchanges, and the other a co-reactant, etchant, by-product or radical that it may meet. Such reactions run where doses overlap, and are only analogues of those on a surface. The reaction was listed by rule, so the same pair may react faster in another way, and its molecules may never have been made. Each is taken as a monomer, though some, such as BH3 and many of Al's, dimerise. Formulas show which atoms are joined, and no multiple bonds.", "method": {"program": "PySCF 2.15.1, in Gaussian basis sets with density fitting. Elements beyond Kr have scalar-relativistic core potentials, and lighter ones no relativity.", "search": "The learned potential OrbMol-v2 searched each molecule's shapes, conformers and spins. It sought the path from random guesses with the bonds half made, and by drawing the free molecules together, and followed each saddle down on both sides. Isomers of one complex are taken to interconvert freely.", "structures": "The lowest few forms of each molecule and the lowest path's saddles were relaxed in ωB97X-D3(BJ), in def2-TZVP with def2-SVP on C and H. So were that path's intermediates, and the reactants' complex and the deepest one where the potential binds them by over 34 kJ/mol, in one whole spin. That functional also gave the harmonic vibrations (by finite differences), the dipoles, the Mayer bond orders and the Hirshfeld charges, whose free atoms are spherical, spin-restricted Hartree–Fock ones.", "energies": "Single points on those structures in def2-TZVPD, with no counterpoise correction. ωB97M-V is the main method, and each molecule has the spin that is lowest in it. Open shells are unrestricted, and so is a singlet saddle, pair's complex or molecule with a partly filled d shell, where ωB97X-D3(BJ) finds that lower. Those states were tested for stability only in that functional, from which the others start. The d⁰ molecules of Cr, Ru and Os were tested too, unless a doubt says otherwise, but are taken as open shells only where all four functionals prefer that by 8 kJ/mol or more, since exact exchange favours it. Other singlet molecules are restricted and untested. r²SCAN has no exact exchange, and usually puts barriers too low. Spin–orbit coupling is left out, but for the levels of free O, OH and halogen atoms, which are from separate first-order PBE0 runs in our DFT code.", "CCSD(T)": "On restricted Hartree–Fock orbitals with a frozen core, in def2-TZVPP, plus MP2's change on going to def2-QZVPP. It isn't extrapolated to a complete basis. Transition metals' outer s and p shells, and the d shells of Ga to Br and In to I, are correlated in these valence bases with no counterpoise correction, which overbinds their saddles and complexes (by up to 26 kJ/mol, or 39%, in a few tests in MP2).", "thermal_terms": "Ideal gases at 1 bar, of rigid rotors with unscaled harmonic vibrations, each in one conformer. The entropy of modes under about 100 cm⁻¹ is damped by Grimme's formula. All the methods share these terms.", "rates": "Transition-state theory from the free reactants over each saddle, with Eckart's tunnelling. That is in series with their meeting, as hard spheres 5 Å across, and with the products' parting, by detailed balance with such a meeting (or for a single product, with its falling apart at kT/h). They're forward rates, in the limit of high pressure, with any complex in a steady state. An error of 10 kJ/mol changes one eightfold at 300 °C. The shared entropies' error can be tenfold too, and isn't in the spread."}, "known_errors": ["Against measurements on small molecules, ωB97M-V missed three of our five marks. Its reaction enthalpies are off by 7 kJ/mol on average (8%) in 27 cases with no transition metal, which passed, and by 20 (24%) in 14 with one, which missed. Its 16 rates of abstraction are off threefold on average, which passed. Its 12 other rates are off twentyfold, and their changes between like cases by 106%, which missed. The worst are its only two of transition metals: Ti(NMe2)4 with NH3 is ten million times too slow, for no known reason, and Fe(CO)4 with H2, which changes spin, 20,000 times too fast. Its 20 activation energies are off by 7 kJ/mol (42%), which missed. In that order CCSD(T), which lacks that Ti case, is off by 6%, 16%, elevenfold, eightfold and 21%. Four more cases have no calculated rate. Nearly all the rates are of silanes and germanes, and none is of Mo, W, Ru, Rh or Ir, nor of an exchange between centres, a silylation, an addition to an oxo or a transfer of O.", "In 47 random cases with a rate, most of them small, a separate search from other random starts gave one over ten times higher in 1 (2%), by 300,000 times, and over ten times lower in 2.", "DFT refines only the potential's lowest saddle for a stage, unless that fails. "], "molecules": {"MoO2I2": {"spin": "singlet", "reacting_bonds": ["Mo–I 2.57 Å, order 1.12"], "charges_e": ["Mo +0.75"], "dipole_D": 1.74, "symmetry_number": 2}, "SiH2": {"spin": "singlet", "dipole_D": 0.27, "symmetry_number": 2}, "MoO2(SiH2I)I": {"spin": "singlet", "reacting_bonds": ["Mo–Si 2.50 Å, order 0.84", "Si–I 2.47 Å, order 0.93"], "charges_e": ["Mo +0.64", "Si +0.20"], "dipole_D": 5.11, "symmetry_number": 1}}, "the_parted_bond_in_the_product": "Mo–I 2.86 Å, order 0.58", "reaction_enthalpy_at_298_K_kJ_mol": {"ωB97M-V": -189.9, "PW6B95-D3(BJ)": -199.4, "PBE0-D3(BJ)": -207.7, "r²SCAN-D4": -198.0, "CCSD(T)": -189.9, "range": "17.8 kJ/mol, 9% of their mean size", "signs": "agree"}, "of_which_zero_point_kJ_mol": 14.9, "reaction_entropy_at_298_K_J_mol_K": -158.1, "ωB97M-V_reaction_free_energy_at_1_bar_kJ_mol": {"100 °C": -130.6, "200 °C": -114.3, "300 °C": -98.2, "400 °C": -82.2}, "paths": [{"whole_spin": "singlet", "tries": 64, "path": "The lowest found. A lower one may exist.", "stages": [{"no_barrier": "On the potential the free reactants can fall together into an intermediate with both the old and the new bonds with no barrier. ωB97X-D3(BJ) single points at 18 places on that approach, from +1 to -245 kJ/mol over those molecules in their lowest spins, show none over 4 kJ/mol, though one between two of them wouldn't show, and that functional and basis tend to bind more than ωB97M-V does."}, {"no_saddle_in_DFT": "The potential has one between an intermediate with both the old and the new bonds and the product. DFT converged one from it, but its descents didn't reach those minima.", "electronic_energy_of_the_potentials_saddle_over_the_free_reactants_kJ_mol": {"ωB97M-V": -184.2, "PW6B95-D3(BJ)": -193.1, "PBE0-D3(BJ)": -201.5, "r²SCAN-D4": -192.2, "range": "17.3 kJ/mol, 9% of their mean size", "signs": "agree"}}]}], "rates": {"no_saddle": "The methods enter only by the reaction's free energy, so their agreement says nothing of the rate's error.", "°C": [100, 200, 300, 400], "log10_rate_constant_cm3_per_molecule_and_s": {"hard spheres": [-9.4, -9.3, -9.3, -9.3]}, "ωB97M-V_log10_chance_per_collision": [0.0, 0.0, 0.0, 0.0], "ωB97M-V_limited_at_300_°C_by": "the reactants' meeting, so this is only a ceiling, and the need to line up can make the real rate far lower"}, "doubts": ["A single product has to lose its energy in collisions, so at a reactor's low pressure the rate can be far lower, or the product may fall apart in another way.", "Some of these results are doubtful; see the notes after them."], "notes_on_the_results": {"doubts": ["In ωB97X-D3(BJ) MoO2(SiH2I)I has a singlet form at least 11 kJ/mol lower, in which a new O–Si bond has formed, so it may not last.", "A stage of the singlet path has no saddle in DFT, and its rate takes that stage to be no bottleneck.", "In the product the parted bond is only 0.29 Å longer than it was, so some of it remains, as a bridge or as in a σ complex."]}, "run_times": ["search over shapes, conformers and spins, with the learned potential OrbMol-v2, 3 runs (3 to 8 atoms): 13 to 25 s each on 4 vCPUs (AMD EPYC, Intel Xeon).", "ωB97X-D3(BJ) relaxations and vibrations, and single points in four functionals, in PySCF, 3 runs (5 to 8 atoms): 438 to 2,072 s each on 8 vCPUs (AMD EPYC).", "ωB97X-D3(BJ) relaxations and vibrations, and single points in four functionals, in PySCF (3 atoms): 13 s on 4 vCPUs (AMD EPYC).", "search for a reaction's path, with the learned potential OrbMol-v2 (8 atoms): 65 s on 16 vCPUs (Intel Xeon).", "ωB97X-D3(BJ) single points along a path, in PySCF (8 atoms): 173 s on 8 vCPUs (AMD EPYC).", "ωB97X-D3(BJ) saddle search and vibrations, and single points in four functionals, in PySCF (8 atoms): 5,230 s on 8 vCPUs (AMD EPYC).", "ωB97X-D3(BJ) relaxation of a complex, in PySCF, 2 runs (8 atoms): 251 to 519 s each on 8 vCPUs (AMD EPYC, Intel Xeon).", "CCSD(T) in a triple-zeta basis, and MP2 in that and a quadruple-zeta one, in PySCF (5 atoms): 1,362 s on 8 vCPUs (AMD EPYC).", "CCSD(T) in a triple-zeta basis, and MP2 in that and a quadruple-zeta one, in PySCF (3 atoms): 7 s on 4 vCPUs (AMD EPYC).", "search for forms with a further donor on the metal, with the learned potential OrbMol-v2 (8 atoms): 34 s on 8 vCPUs (AMD EPYC).", "CCSD(T) in a triple-zeta basis, and MP2 in that and a quadruple-zeta one, in PySCF (8 atoms): 1,991 s on 16 vCPUs (AMD EPYC)."]}